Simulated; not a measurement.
{"series": "Interstitial H at the dislocations of Fe", "what_changes": "the dislocation", "about": "These values are gathered from the members' own records, and the series may have further members that aren't given here. A pair of members is compared in the methods that have both. The methods disagree on it if two put it in opposite orders, each by more than any stated margin, and it's otherwise too close to tell if one is within that margin. Signs are counted likewise. A percentage is null where the mean size is within the margin. Agreement between methods doesn't show that they're right.", "quantities": [{"quantity": "the binding energy at the best place found, in eV (positive for attraction)", "methods_and_checks": ["Plane-wave PAW DFT, on periodic arrays of dislocations 1 to 4 nm apart. PBEsol relaxed the structures, or RPBE those of Fe, Co and Ni, and the other methods are single points. This kind of calculation narrowly missed its check against measurements. r²SCAN gave 9 of 13 bindings within a factor of 1.5 (median error 18%), while H in Al, N in Fe, O in Ta and Ag in Al were 36 to 70% too weak. Differences between like cases had 13 of 16 signs right, but a median error of 53%, where 50% was allowed. That covers only the hosts Al, Fe, Ni, Cu, Ag, Ta and W."], "members": [{"member": "1/2⟨111⟩ edge dislocation", "note": "Its record lists doubts.", "RPBE": 0.31, "r²SCAN": 0.24}, {"member": "1/2⟨111⟩ screw dislocation", "note": "Its record lists doubts.", "RPBE": 0.18, "r²SCAN": 0.1}], "agreement": {"margin": 0.03, "r²SCAN against RPBE": {"on_each_member's_sign": {"agree": 2, "disagree": 0}, "on_each_pair's_order": {"agree": 1, "disagree": 0}, "mean_difference": -0.075, "mean_absolute_difference_as_percent_of_the_mean_size": 30.6, "mean_absolute_difference_in_changes_between_members_as_percent_of_their_mean_size": 7.7}}}]}